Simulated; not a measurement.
{"series": "Thermal ALD on Co(0001) from Co2(CO)8", "what_changes": "the co-reactant", "about": "These values are gathered from the members' own records, and the series may have further members that aren't given here. A pair of members is compared in the methods that have both. The methods disagree on it if two put it in opposite orders, each by more than any stated margin, and it's otherwise too close to tell if one is within that margin. Signs are counted likewise. A percentage is null where the mean size is within the margin. Agreement between methods doesn't show that they're right.", "quantities": [{"quantity": "the lowest temperature at which the film grows, limited or not, in K", "methods_and_checks": ["Our own mean-field simulations of thermal ALD on one face of the film, every 25 °C from 50 to 650 °C, with rate constants from plane-wave DFT: rev-vdW-DF2's structures and vibrations, and each functional's single points. Doses are 10 Pa of the precursor for 2 s and 100 Pa of each co-reactant for 10 s. optB88-vdW is close kin to rev-vdW-DF2, and RPBE has no dispersion, which can give a molecule a false barrier to landing. The model has only the film's own surface and buries free carbon only where a quantity says so, so it can miss the decomposition that ends a real window. It assumes that by-products never return, so that an uphill cycle can run, that a dose of Si or B limits itself, and that just one layer of a compound film can react in a cycle, and mixes freely. It also assumes that H and a co-reactant's own species don't crowd the precursor's, though in DFT's layers they do. Many windows rest on that, so a note gives rev-vdW-DF2's value with shared crowding where it differs. Each cycle has its own list of steps, whose choice can change a carbon-bearing precursor's growth hundreds of times, and decide whether there is any. A full layer can jam, since a step's products need their whole size in it, which can give a false lack of growth. Growth can be very sensitive to those sizes: making one residue 7% smaller cut one cycle's a hundredfold, and giving fragments that differ only in H their own sizes, in place of one, moved some onsets by over 200 K, in several functionals alike. Growth counts as the film's where it's near its composition, the precursor doesn't go on depositing with its residues, and no one foreign solid stays favoured, with over one atom a nm² of its foreign elements on the face, through all the doses (in unlimited growth, the precursor's) of the last cycle, or of most of the last ones where they swing. One usually is after some dose, so a real film may be impure. Growth doesn't count as self-limited where a longer dose of the precursor, or of a co-reactant with Al or Zn, was found to raise the deposit steeply, to several layers. All four functionals put every checked deposition from a halide, a carbonyl or RuO4 too far uphill, by about half of its enthalpy's mean size, so a lack of growth, or etching, may be false even where they agree. This model missed our pass mark against published processes (70% of each outcome right, and temperatures within 50 K, better than guessing their median and 75% in order). So did an earlier version, whose cases guided its changes. It ran at its own doses, on flat faces, and is fitted to no case, but wasn't built blind to any. Growth counted, self-limited or not, at any temperature that the paper tried, unless one foreign solid stayed favoured. The figures are rev-vdW-DF2's. Its new cases are too few for a pass. Of 6 processes that grew the metal, it grew it in 3, but all of those are just old cases with one more dose. In 6 that grew an oxide or a nitride, it grew no metal, but nothing else either. For 7 precursors, its temperatures of decomposition were a mean 219 K from the published ones (42% of the absolute temperature; +162 K with its sign), or 120 K (23%; +40 K) if their carbon can become graphite, against 85 K for guessing their median. Many of the published ones are only upper bounds, and one is disputed. On the old cases, which are no test of the changes, it grew the metal in 19 of the 24 that did (RPBE in 4, and rev-vdW-DF2 in 2 if every adsorbate crowds every other), and wrongly in 3 of the 11 that didn't. It was off by 78 K (16%; +58 K) in 18 lowest reported temperatures of growth, against 47 K for guessing, and by 267 K (50%; +255 K) in 8 of decomposition, or 126 K (24%; +37 K) with graphite, against 86 K. Temperatures outside 50 to 650 °C count as those ends, and without graphite 9 of the 15 precursors didn't decompose below 650 °C. Most of the processes that grew the metal burn the ligands of Ru, Rh or Ir, and none confirms the model's growth from a chloride, or of a silicide or an aluminide. The model also missed our pass mark on published processes for Co, Cu, Ni, Pt, W and four nitrides, with no silicide or aluminide among them. They were listed beforehand, but the model was then changed after runs on closely related cycles, and a few weren't calculated. In rev-vdW-DF2 it grew the metal in 13 of 15 that did (7 if every adsorbate crowds every other, and 4 in RPBE), though two of those were only a Cu precursor's own decomposition. The count stayed at 13 until more of nitrogen's steps were added, which made it 14, but that came after these results had been seen, so the gain is no test. It grew the metal in just 2 of 12 more that had been set aside as poorer tests. It grew a conducting nitride in 2 of 10 that did, and only from 450 °C. Of 28 that gave an oxide, another nitride or nothing, it wrongly grew the conductor in 11 (4 with that crowding), and nothing in 14. With O₂ or O₃ as the only co-reactant, all 12 processes of Co, Cu, Ni and W really gave oxides, but it gave the metal in 7. It was off by a mean 122 K (23% of the absolute temperature; +89 K with its sign) in 11 lowest reported temperatures of growth, most of all on the nitrides, against 79 K for guessing their median. In 11 temperatures of decomposition, many only bounds and none on Cu or Ni, it was off by 264 K (51%; +264 K), or 135 K (26%; +84 K) with graphite, against 66 K. Those figures count as 650 °C the 2 that didn't grow below that, and the 7 that didn't decompose (1 with graphite)."], "members": [{"member": "(CH3)2NNH2", "note": "None up to 923 K in rev-vdW-DF2, r²SCAN+rVV10 and optB88-vdW. Perhaps lower in RPBE. The cycles already deposit from 323 K in rev-vdW-DF2 (solid C), 323 K in r²SCAN+rVV10 (solid C) and 323 K in optB88-vdW (solid C), and only the favouring of that solid keeps this from counting. How much of it would form wasn't calculated. With no Hubbard U, rev-vdW-DF2 forms CoO from its elements with a static energy of -1.58 eV, 32% less in size than r²SCAN+rVV10's -2.33, so it may miss an oxide. The precursor's carbon has no sink in the model's main runs, so any that stays shuts the face, and limits the growth by assumption. A lack of deposition by the precursor alone, or a window's upper end, is therefore no sign that it's stable. In the other limit, if its carbon can also become graphite with no barrier, which may be too easy, the precursor alone first goes on depositing at 50 °C in rev-vdW-DF2. Only bare C atoms and chains become graphite, so any other fragments can jam the face, and delay that by over 100 K. Near or below the simulated amounts of C*, DFT's layers rebuild the face or react, so their saturation is unsure, and a real face may go on reacting.", "RPBE": 323.0}, {"member": "(CH3)3CNH2", "note": "None up to 923 K in rev-vdW-DF2, r²SCAN+rVV10 and optB88-vdW. Perhaps lower in RPBE. With shared crowding, 323 K. The cycles already deposit from 323 K in rev-vdW-DF2 (solid C), 323 K in r²SCAN+rVV10 (solid C) and 323 K in optB88-vdW (solid C), and only the favouring of that solid keeps this from counting. How much of it would form wasn't calculated. With no Hubbard U, rev-vdW-DF2 forms CoO from its elements with a static energy of -1.58 eV, 32% less in size than r²SCAN+rVV10's -2.33, so it may miss an oxide. The precursor's carbon has no sink in the model's main runs, so any that stays shuts the face, and limits the growth by assumption. A lack of deposition by the precursor alone, or a window's upper end, is therefore no sign that it's stable. In the other limit, if its carbon can also become graphite with no barrier, which may be too easy, the precursor alone first goes on depositing at 50 °C in rev-vdW-DF2. Only bare C atoms and chains become graphite, so any other fragments can jam the face, and delay that by over 100 K. Near or below the simulated amounts of C*, DFT's layers rebuild the face or react, so their saturation is unsure, and a real face may go on reacting.", "RPBE": 323.0}, {"member": "CH3CH(CH3)OH", "note": "None up to 923 K in rev-vdW-DF2 and optB88-vdW. Perhaps lower in r²SCAN+rVV10 and RPBE. With shared crowding, 323 K. The cycles already deposit from 323 K in rev-vdW-DF2 (solid C) and 323 K in optB88-vdW (solid C), and only the favouring of that solid keeps this from counting. How much of it would form wasn't calculated. With no Hubbard U, rev-vdW-DF2 forms CoO from its elements with a static energy of -1.58 eV, 32% less in size than r²SCAN+rVV10's -2.33, so it may miss an oxide. The precursor's carbon has no sink in the model's main runs, so any that stays shuts the face, and limits the growth by assumption. A lack of deposition by the precursor alone, or a window's upper end, is therefore no sign that it's stable. In the other limit, if its carbon can also become graphite with no barrier, which may be too easy, the precursor alone first goes on depositing at 50 °C in rev-vdW-DF2. Only bare C atoms and chains become graphite, so any other fragments can jam the face, and delay that by over 100 K. Near or below the simulated amounts of C*, DFT's layers rebuild the face or react, so their saturation is unsure, and a real face may go on reacting.", "r²SCAN+rVV10": 323.0, "RPBE": 323.0}, {"member": "CH3CH2I and then H2", "note": "With shared crowding, 598 K. The cycles already deposit from 323 K in rev-vdW-DF2 (solid C), 323 K in r²SCAN+rVV10 (solid C), 323 K in optB88-vdW (solid C) and 323 K in RPBE (solid C), and only the favouring of that solid keeps this from counting. How much of it would form wasn't calculated. With no Hubbard U, rev-vdW-DF2 forms CoO from its elements with a static energy of -1.58 eV, 32% less in size than r²SCAN+rVV10's -2.33, so it may miss an oxide. The precursor's carbon has no sink in the model's main runs, so any that stays shuts the face, and limits the growth by assumption. A lack of deposition by the precursor alone, or a window's upper end, is therefore no sign that it's stable. In the other limit, if its carbon can also become graphite with no barrier, which may be too easy, the precursor alone first goes on depositing at 50 °C in rev-vdW-DF2. Only bare C atoms and chains become graphite, so any other fragments can jam the face, and delay that by over 100 K.", "rev-vdW-DF2": 898.0, "r²SCAN+rVV10": 623.0, "optB88-vdW": 648.0, "RPBE": 598.0}, {"member": "CH3CH2OH", "note": "None up to 923 K in rev-vdW-DF2 and optB88-vdW. Perhaps lower in r²SCAN+rVV10 and RPBE. With shared crowding, 323 K. The cycles already deposit from 323 K in rev-vdW-DF2 (solid C) and 323 K in optB88-vdW (solid C), and only the favouring of that solid keeps this from counting. How much of it would form wasn't calculated. With no Hubbard U, rev-vdW-DF2 forms CoO from its elements with a static energy of -1.58 eV, 32% less in size than r²SCAN+rVV10's -2.33, so it may miss an oxide. The precursor's carbon has no sink in the model's main runs, so any that stays shuts the face, and limits the growth by assumption. A lack of deposition by the precursor alone, or a window's upper end, is therefore no sign that it's stable. In the other limit, if its carbon can also become graphite with no barrier, which may be too easy, the precursor alone first goes on depositing at 50 °C in rev-vdW-DF2. Only bare C atoms and chains become graphite, so any other fragments can jam the face, and delay that by over 100 K. Near or below the simulated amounts of C*, DFT's layers rebuild the face or react, so their saturation is unsure, and a real face may go on reacting.", "r²SCAN+rVV10": 323.0, "RPBE": 323.0}, {"member": "CH3OH", "note": "None up to 923 K in rev-vdW-DF2, r²SCAN+rVV10 and optB88-vdW. Perhaps lower in RPBE. The cycles already deposit from 323 K in rev-vdW-DF2 (solid C), 323 K in r²SCAN+rVV10 (solid C) and 323 K in optB88-vdW (solid C), and only the favouring of that solid keeps this from counting. How much of it would form wasn't calculated. With no Hubbard U, rev-vdW-DF2 forms CoO from its elements with a static energy of -1.58 eV, 32% less in size than r²SCAN+rVV10's -2.33, so it may miss an oxide. The precursor's carbon has no sink in the model's main runs, so any that stays shuts the face, and limits the growth by assumption. A lack of deposition by the precursor alone, or a window's upper end, is therefore no sign that it's stable. In the other limit, if its carbon can also become graphite with no barrier, which may be too easy, the precursor alone first goes on depositing at 50 °C in rev-vdW-DF2. Only bare C atoms and chains become graphite, so any other fragments can jam the face, and delay that by over 100 K. Near or below the simulated amounts of C*, DFT's layers rebuild the face or react, so their saturation is unsure, and a real face may go on reacting.", "RPBE": 323.0}, {"member": "H2", "note": "Perhaps lower in rev-vdW-DF2, r²SCAN+rVV10, optB88-vdW and RPBE. With no Hubbard U, rev-vdW-DF2 forms CoO from its elements with a static energy of -1.58 eV, 32% less in size than r²SCAN+rVV10's -2.33, so it may miss an oxide. The precursor's carbon has no sink in the model's main runs, so any that stays shuts the face, and limits the growth by assumption. A lack of deposition by the precursor alone, or a window's upper end, is therefore no sign that it's stable. In the other limit, if its carbon can also become graphite with no barrier, which may be too easy, the precursor alone first goes on depositing at 50 °C in rev-vdW-DF2. Only bare C atoms and chains become graphite, so any other fragments can jam the face, and delay that by over 100 K.", "rev-vdW-DF2": 323.0, "r²SCAN+rVV10": 323.0, "optB88-vdW": 323.0, "RPBE": 323.0}, {"member": "H2O", "note": "Perhaps lower in rev-vdW-DF2, r²SCAN+rVV10, optB88-vdW and RPBE. With no Hubbard U, rev-vdW-DF2 forms CoO from its elements with a static energy of -1.58 eV, 32% less in size than r²SCAN+rVV10's -2.33, so it may miss an oxide. The precursor's carbon has no sink in the model's main runs, so any that stays shuts the face, and limits the growth by assumption. A lack of deposition by the precursor alone, or a window's upper end, is therefore no sign that it's stable. In the other limit, if its carbon can also become graphite with no barrier, which may be too easy, the precursor alone first goes on depositing at 50 °C in rev-vdW-DF2. Only bare C atoms and chains become graphite, so any other fragments can jam the face, and delay that by over 100 K.", "rev-vdW-DF2": 323.0, "r²SCAN+rVV10": 323.0, "optB88-vdW": 323.0, "RPBE": 323.0}, {"member": "H2O2", "note": "Perhaps lower in r²SCAN+rVV10, optB88-vdW and RPBE. With shared crowding, 323 K. The cycles already deposit from 323 K in rev-vdW-DF2 (solid C), and only the favouring of that solid keeps this from counting. How much of it would form wasn't calculated. With no Hubbard U, rev-vdW-DF2 forms CoO from its elements with a static energy of -1.58 eV, 32% less in size than r²SCAN+rVV10's -2.33, so it may miss an oxide. The precursor's carbon has no sink in the model's main runs, so any that stays shuts the face, and limits the growth by assumption. A lack of deposition by the precursor alone, or a window's upper end, is therefore no sign that it's stable. In the other limit, if its carbon can also become graphite with no barrier, which may be too easy, the precursor alone first goes on depositing at 50 °C in rev-vdW-DF2. Only bare C atoms and chains become graphite, so any other fragments can jam the face, and delay that by over 100 K.", "rev-vdW-DF2": 348.0, "r²SCAN+rVV10": 323.0, "optB88-vdW": 323.0, "RPBE": 323.0}, {"member": "HCHO", "note": "None up to 923 K in rev-vdW-DF2, r²SCAN+rVV10 and optB88-vdW. The cycles already deposit from 323 K in rev-vdW-DF2 (solid C), 323 K in r²SCAN+rVV10 (solid C), 323 K in optB88-vdW (solid C) and 323 K in RPBE (solid C), and only the favouring of that solid keeps this from counting. How much of it would form wasn't calculated. With no Hubbard U, rev-vdW-DF2 forms CoO from its elements with a static energy of -1.58 eV, 32% less in size than r²SCAN+rVV10's -2.33, so it may miss an oxide. The precursor's carbon has no sink in the model's main runs, so any that stays shuts the face, and limits the growth by assumption. A lack of deposition by the precursor alone, or a window's upper end, is therefore no sign that it's stable. In the other limit, if its carbon can also become graphite with no barrier, which may be too easy, the precursor alone first goes on depositing at 50 °C in rev-vdW-DF2. Only bare C atoms and chains become graphite, so any other fragments can jam the face, and delay that by over 100 K. Near or below the simulated amounts of C*, DFT's layers rebuild the face or react, so their saturation is unsure, and a real face may go on reacting.", "RPBE": 598.0}, {"member": "HCOOH", "note": "Perhaps lower in r²SCAN+rVV10 and RPBE. With shared crowding, 323 K. The cycles already deposit from 323 K in rev-vdW-DF2 (solid C) and 323 K in optB88-vdW (solid C), and only the favouring of that solid keeps this from counting. How much of it would form wasn't calculated. With no Hubbard U, rev-vdW-DF2 forms CoO from its elements with a static energy of -1.58 eV, 32% less in size than r²SCAN+rVV10's -2.33, so it may miss an oxide. The precursor's carbon has no sink in the model's main runs, so any that stays shuts the face, and limits the growth by assumption. A lack of deposition by the precursor alone, or a window's upper end, is therefore no sign that it's stable. In the other limit, if its carbon can also become graphite with no barrier, which may be too easy, the precursor alone first goes on depositing at 50 °C in rev-vdW-DF2. Only bare C atoms and chains become graphite, so any other fragments can jam the face, and delay that by over 100 K.", "rev-vdW-DF2": 898.0, "r²SCAN+rVV10": 323.0, "optB88-vdW": 848.0, "RPBE": 323.0}, {"member": "HI and then H2", "note": "Perhaps lower in rev-vdW-DF2, r²SCAN+rVV10, optB88-vdW and RPBE. With no Hubbard U, rev-vdW-DF2 forms CoO from its elements with a static energy of -1.58 eV, 32% less in size than r²SCAN+rVV10's -2.33, so it may miss an oxide. The precursor's carbon has no sink in the model's main runs, so any that stays shuts the face, and limits the growth by assumption. A lack of deposition by the precursor alone, or a window's upper end, is therefore no sign that it's stable. In the other limit, if its carbon can also become graphite with no barrier, which may be too easy, the precursor alone first goes on depositing at 50 °C in rev-vdW-DF2. Only bare C atoms and chains become graphite, so any other fragments can jam the face, and delay that by over 100 K.", "rev-vdW-DF2": 323.0, "r²SCAN+rVV10": 323.0, "optB88-vdW": 323.0, "RPBE": 323.0}, {"member": "N2O", "note": "Perhaps lower in rev-vdW-DF2, r²SCAN+rVV10, optB88-vdW and RPBE. At 50 °C rev-vdW-DF2 favours solid Co3O4 after N2O, by 0.09 eV an atom. The model keeps such atoms on top, for another dose to remove, so a real film may be less pure, or that solid. With no Hubbard U, rev-vdW-DF2 forms CoO from its elements with a static energy of -1.58 eV, 32% less in size than r²SCAN+rVV10's -2.33, so it may miss an oxide. The precursor's carbon has no sink in the model's main runs, so any that stays shuts the face, and limits the growth by assumption. A lack of deposition by the precursor alone, or a window's upper end, is therefore no sign that it's stable. In the other limit, if its carbon can also become graphite with no barrier, which may be too easy, the precursor alone first goes on depositing at 50 °C in rev-vdW-DF2. Only bare C atoms and chains become graphite, so any other fragments can jam the face, and delay that by over 100 K.", "rev-vdW-DF2": 323.0, "r²SCAN+rVV10": 323.0, "optB88-vdW": 323.0, "RPBE": 323.0}, {"member": "NH3", "note": "Perhaps lower in rev-vdW-DF2, optB88-vdW and RPBE. The cycles already deposit from 323 K in r²SCAN+rVV10 (solid CoN), and only the favouring of that solid keeps this from counting. How much of it would form wasn't calculated. With no Hubbard U, rev-vdW-DF2 forms CoO from its elements with a static energy of -1.58 eV, 32% less in size than r²SCAN+rVV10's -2.33, so it may miss an oxide. The precursor's carbon has no sink in the model's main runs, so any that stays shuts the face, and limits the growth by assumption. A lack of deposition by the precursor alone, or a window's upper end, is therefore no sign that it's stable. In the other limit, if its carbon can also become graphite with no barrier, which may be too easy, the precursor alone first goes on depositing at 50 °C in rev-vdW-DF2. Only bare C atoms and chains become graphite, so any other fragments can jam the face, and delay that by over 100 K.", "rev-vdW-DF2": 323.0, "r²SCAN+rVV10": 523.0, "optB88-vdW": 323.0, "RPBE": 323.0}, {"member": "NH3 and then H2", "note": "Perhaps lower in rev-vdW-DF2, r²SCAN+rVV10, optB88-vdW and RPBE. With no Hubbard U, rev-vdW-DF2 forms CoO from its elements with a static energy of -1.58 eV, 32% less in size than r²SCAN+rVV10's -2.33, so it may miss an oxide. The precursor's carbon has no sink in the model's main runs, so any that stays shuts the face, and limits the growth by assumption. A lack of deposition by the precursor alone, or a window's upper end, is therefore no sign that it's stable. In the other limit, if its carbon can also become graphite with no barrier, which may be too easy, the precursor alone first goes on depositing at 50 °C in rev-vdW-DF2. Only bare C atoms and chains become graphite, so any other fragments can jam the face, and delay that by over 100 K.", "rev-vdW-DF2": 323.0, "r²SCAN+rVV10": 323.0, "optB88-vdW": 323.0, "RPBE": 323.0}, {"member": "O2", "note": "Perhaps lower in rev-vdW-DF2, r²SCAN+rVV10, optB88-vdW and RPBE. With shared crowding, 898 K. At 50 °C rev-vdW-DF2 favours solid Co3O4 after O2, by 0.91 eV an atom. The model keeps such atoms on top, for another dose to remove, so a real film may be less pure, or that solid. With O2 or O3 alone, all 12 checked published processes of Co, Cu, Ni and W gave oxides, which can't grow in these cycles, so the growth of metallic Co is probably false. With no Hubbard U, rev-vdW-DF2 forms CoO from its elements with a static energy of -1.58 eV, 32% less in size than r²SCAN+rVV10's -2.33, so it may miss an oxide. The precursor's carbon has no sink in the model's main runs, so any that stays shuts the face, and limits the growth by assumption. A lack of deposition by the precursor alone, or a window's upper end, is therefore no sign that it's stable. In the other limit, if its carbon can also become graphite with no barrier, which may be too easy, the precursor alone first goes on depositing at 50 °C in rev-vdW-DF2. Only bare C atoms and chains become graphite, so any other fragments can jam the face, and delay that by over 100 K. CoO leaves as fast as its vapour pressure in the model allows at 650 °C in RPBE. That rate is an upper bound, and the pressure can be several powers of ten off, so any etching, onset or end of growth there is unsure.", "rev-vdW-DF2": 323.0, "r²SCAN+rVV10": 323.0, "optB88-vdW": 323.0, "RPBE": 323.0}, {"member": "O2 and then CH3OH", "note": "Perhaps lower in rev-vdW-DF2, r²SCAN+rVV10, optB88-vdW and RPBE. With shared crowding, 898 K. At 50 °C rev-vdW-DF2 favours solid C after Co2(CO)8, by 0.32 eV an atom; and Co3O4 after O2, by 0.91 eV an atom; and Co3O4 after CH3OH, by 0.12 eV an atom. The model keeps such atoms on top, for another dose to remove, so a real film may be less pure, or that solid. With no Hubbard U, rev-vdW-DF2 forms CoO from its elements with a static energy of -1.58 eV, 32% less in size than r²SCAN+rVV10's -2.33, so it may miss an oxide. The precursor's carbon has no sink in the model's main runs, so any that stays shuts the face, and limits the growth by assumption. A lack of deposition by the precursor alone, or a window's upper end, is therefore no sign that it's stable. In the other limit, if its carbon can also become graphite with no barrier, which may be too easy, the precursor alone first goes on depositing at 50 °C in rev-vdW-DF2. Only bare C atoms and chains become graphite, so any other fragments can jam the face, and delay that by over 100 K. CoO leaves as fast as its vapour pressure in the model allows at 650 °C in RPBE. That rate is an upper bound, and the pressure can be several powers of ten off, so any etching, onset or end of growth there is unsure. Near or below the simulated amounts of C*, DFT's layers rebuild the face or react, so their saturation is unsure, and a real face may go on reacting.", "rev-vdW-DF2": 323.0, "r²SCAN+rVV10": 323.0, "optB88-vdW": 323.0, "RPBE": 323.0}, {"member": "O2 and then H2", "note": "Perhaps lower in rev-vdW-DF2, r²SCAN+rVV10, optB88-vdW and RPBE. With shared crowding, 548 K. At 50 °C rev-vdW-DF2 favours solid Co3O4 after O2, by 0.91 eV an atom; and Co3O4 after H2, by 0.75 eV an atom. The model keeps such atoms on top, for another dose to remove, so a real film may be less pure, or that solid. With no Hubbard U, rev-vdW-DF2 forms CoO from its elements with a static energy of -1.58 eV, 32% less in size than r²SCAN+rVV10's -2.33, so it may miss an oxide. The precursor's carbon has no sink in the model's main runs, so any that stays shuts the face, and limits the growth by assumption. A lack of deposition by the precursor alone, or a window's upper end, is therefore no sign that it's stable. In the other limit, if its carbon can also become graphite with no barrier, which may be too easy, the precursor alone first goes on depositing at 50 °C in rev-vdW-DF2. Only bare C atoms and chains become graphite, so any other fragments can jam the face, and delay that by over 100 K. CoO leaves as fast as its vapour pressure in the model allows at 650 °C in RPBE. That rate is an upper bound, and the pressure can be several powers of ten off, so any etching, onset or end of growth there is unsure.", "rev-vdW-DF2": 323.0, "r²SCAN+rVV10": 323.0, "optB88-vdW": 323.0, "RPBE": 323.0}, {"member": "O2 and then NH3", "note": "Perhaps lower in rev-vdW-DF2, r²SCAN+rVV10, optB88-vdW and RPBE. With shared crowding, 898 K. At 50 °C rev-vdW-DF2 favours solid Co3O4 after O2, by 0.91 eV an atom; and Co3O4 after NH3, by 0.79 eV an atom. The model keeps such atoms on top, for another dose to remove, so a real film may be less pure, or that solid. With no Hubbard U, rev-vdW-DF2 forms CoO from its elements with a static energy of -1.58 eV, 32% less in size than r²SCAN+rVV10's -2.33, so it may miss an oxide. The precursor's carbon has no sink in the model's main runs, so any that stays shuts the face, and limits the growth by assumption. A lack of deposition by the precursor alone, or a window's upper end, is therefore no sign that it's stable. In the other limit, if its carbon can also become graphite with no barrier, which may be too easy, the precursor alone first goes on depositing at 50 °C in rev-vdW-DF2. Only bare C atoms and chains become graphite, so any other fragments can jam the face, and delay that by over 100 K. CoO leaves as fast as its vapour pressure in the model allows at 650 °C in RPBE. That rate is an upper bound, and the pressure can be several powers of ten off, so any etching, onset or end of growth there is unsure.", "rev-vdW-DF2": 323.0, "r²SCAN+rVV10": 323.0, "optB88-vdW": 323.0, "RPBE": 323.0}, {"member": "O3", "note": "Perhaps lower in rev-vdW-DF2, r²SCAN+rVV10, optB88-vdW and RPBE. With shared crowding, 898 K. At 50 °C rev-vdW-DF2 favours solid Co3O4 after O3, by 0.99 eV an atom. The model keeps such atoms on top, for another dose to remove, so a real film may be less pure, or that solid. With O2 or O3 alone, all 12 checked published processes of Co, Cu, Ni and W gave oxides, which can't grow in these cycles, so the growth of metallic Co is probably false. With no Hubbard U, rev-vdW-DF2 forms CoO from its elements with a static energy of -1.58 eV, 32% less in size than r²SCAN+rVV10's -2.33, so it may miss an oxide. The precursor's carbon has no sink in the model's main runs, so any that stays shuts the face, and limits the growth by assumption. A lack of deposition by the precursor alone, or a window's upper end, is therefore no sign that it's stable. In the other limit, if its carbon can also become graphite with no barrier, which may be too easy, the precursor alone first goes on depositing at 50 °C in rev-vdW-DF2. Only bare C atoms and chains become graphite, so any other fragments can jam the face, and delay that by over 100 K. CoO leaves as fast as its vapour pressure in the model allows at 650 °C in RPBE. That rate is an upper bound, and the pressure can be several powers of ten off, so any etching, onset or end of growth there is unsure.", "rev-vdW-DF2": 323.0, "r²SCAN+rVV10": 323.0, "optB88-vdW": 323.0, "RPBE": 323.0}, {"member": "O3 and then H2", "note": "Perhaps lower in rev-vdW-DF2, r²SCAN+rVV10, optB88-vdW and RPBE. With shared crowding, 548 K. At 50 °C rev-vdW-DF2 favours solid Co3O4 after O3, by 0.99 eV an atom; and Co3O4 after H2, by 0.75 eV an atom. The model keeps such atoms on top, for another dose to remove, so a real film may be less pure, or that solid. With no Hubbard U, rev-vdW-DF2 forms CoO from its elements with a static energy of -1.58 eV, 32% less in size than r²SCAN+rVV10's -2.33, so it may miss an oxide. The precursor's carbon has no sink in the model's main runs, so any that stays shuts the face, and limits the growth by assumption. A lack of deposition by the precursor alone, or a window's upper end, is therefore no sign that it's stable. In the other limit, if its carbon can also become graphite with no barrier, which may be too easy, the precursor alone first goes on depositing at 50 °C in rev-vdW-DF2. Only bare C atoms and chains become graphite, so any other fragments can jam the face, and delay that by over 100 K. CoO leaves as fast as its vapour pressure in the model allows at 650 °C in RPBE. That rate is an upper bound, and the pressure can be several powers of ten off, so any etching, onset or end of growth there is unsure.", "rev-vdW-DF2": 323.0, "r²SCAN+rVV10": 323.0, "optB88-vdW": 323.0, "RPBE": 323.0}, {"member": "chd", "note": "None up to 923 K in RPBE. Perhaps lower in rev-vdW-DF2, r²SCAN+rVV10 and optB88-vdW. The cycles already deposit from 323 K in RPBE (solid C), and only the favouring of that solid keeps this from counting. How much of it would form wasn't calculated. With no Hubbard U, rev-vdW-DF2 forms CoO from its elements with a static energy of -1.58 eV, 32% less in size than r²SCAN+rVV10's -2.33, so it may miss an oxide. The precursor's carbon has no sink in the model's main runs, so any that stays shuts the face, and limits the growth by assumption. A lack of deposition by the precursor alone, or a window's upper end, is therefore no sign that it's stable. In the other limit, if its carbon can also become graphite with no barrier, which may be too easy, the precursor alone first goes on depositing at 50 °C in rev-vdW-DF2. Only bare C atoms and chains become graphite, so any other fragments can jam the face, and delay that by over 100 K. Near or below the simulated amounts of C*, DFT's layers rebuild the face or react, so their saturation is unsure, and a real face may go on reacting.", "rev-vdW-DF2": 323.0, "r²SCAN+rVV10": 323.0, "optB88-vdW": 323.0}], "agreement": {"all methods but RPBE": {"on_each_member's_sign": {"agree": 16, "disagree": 0}, "on_each_pair's_order": {"agree": 14, "disagree": 2, "too_close_to_tell": 104}}, "all methods": {"on_each_member's_sign": {"agree": 18, "disagree": 0}, "on_each_pair's_order": {"agree": 16, "disagree": 2, "too_close_to_tell": 133}}, "rev-vdW-DF2 against r²SCAN+rVV10": {"on_each_member's_sign": {"agree": 16, "disagree": 0}, "on_each_pair's_order": {"agree": 14, "disagree": 1, "too_close_to_tell": 105}, "mean_difference": 42.2, "mean_absolute_difference_as_percent_of_the_mean_size": 19.0, "mean_absolute_difference_in_changes_between_members_as_percent_of_their_mean_size": 218.0}, "optB88-vdW against r²SCAN+rVV10": {"on_each_member's_sign": {"agree": 16, "disagree": 0}, "on_each_pair's_order": {"agree": 14, "disagree": 2, "too_close_to_tell": 104}, "mean_difference": 21.9, "mean_absolute_difference_as_percent_of_the_mean_size": 13.2, "mean_absolute_difference_in_changes_between_members_as_percent_of_their_mean_size": 157.7}, "RPBE against r²SCAN+rVV10": {"on_each_member's_sign": {"agree": 17, "disagree": 0}, "on_each_pair's_order": {"agree": 16, "disagree": 0, "too_close_to_tell": 120}, "mean_difference": -13.2, "mean_absolute_difference_as_percent_of_the_mean_size": 3.8, "mean_absolute_difference_in_changes_between_members_as_percent_of_their_mean_size": 46.7}}}, {"quantity": "the width of the film's window of self-limited growth up to 400 °C, in K (25 for each temperature in it)", "methods_and_checks": ["Our own mean-field simulations of thermal ALD on one face of the film, every 25 °C from 50 to 650 °C, with rate constants from plane-wave DFT: rev-vdW-DF2's structures and vibrations, and each functional's single points. Doses are 10 Pa of the precursor for 2 s and 100 Pa of each co-reactant for 10 s. optB88-vdW is close kin to rev-vdW-DF2, and RPBE has no dispersion, which can give a molecule a false barrier to landing. The model has only the film's own surface and buries free carbon only where a quantity says so, so it can miss the decomposition that ends a real window. It assumes that by-products never return, so that an uphill cycle can run, that a dose of Si or B limits itself, and that just one layer of a compound film can react in a cycle, and mixes freely. It also assumes that H and a co-reactant's own species don't crowd the precursor's, though in DFT's layers they do. Many windows rest on that, so a note gives rev-vdW-DF2's value with shared crowding where it differs. Each cycle has its own list of steps, whose choice can change a carbon-bearing precursor's growth hundreds of times, and decide whether there is any. A full layer can jam, since a step's products need their whole size in it, which can give a false lack of growth. Growth can be very sensitive to those sizes: making one residue 7% smaller cut one cycle's a hundredfold, and giving fragments that differ only in H their own sizes, in place of one, moved some onsets by over 200 K, in several functionals alike. Growth counts as the film's where it's near its composition, the precursor doesn't go on depositing with its residues, and no one foreign solid stays favoured, with over one atom a nm² of its foreign elements on the face, through all the doses (in unlimited growth, the precursor's) of the last cycle, or of most of the last ones where they swing. One usually is after some dose, so a real film may be impure. Growth doesn't count as self-limited where a longer dose of the precursor, or of a co-reactant with Al or Zn, was found to raise the deposit steeply, to several layers. All four functionals put every checked deposition from a halide, a carbonyl or RuO4 too far uphill, by about half of its enthalpy's mean size, so a lack of growth, or etching, may be false even where they agree. This model missed our pass mark against published processes (70% of each outcome right, and temperatures within 50 K, better than guessing their median and 75% in order). So did an earlier version, whose cases guided its changes. It ran at its own doses, on flat faces, and is fitted to no case, but wasn't built blind to any. Growth counted, self-limited or not, at any temperature that the paper tried, unless one foreign solid stayed favoured. The figures are rev-vdW-DF2's. Its new cases are too few for a pass. Of 6 processes that grew the metal, it grew it in 3, but all of those are just old cases with one more dose. In 6 that grew an oxide or a nitride, it grew no metal, but nothing else either. For 7 precursors, its temperatures of decomposition were a mean 219 K from the published ones (42% of the absolute temperature; +162 K with its sign), or 120 K (23%; +40 K) if their carbon can become graphite, against 85 K for guessing their median. Many of the published ones are only upper bounds, and one is disputed. On the old cases, which are no test of the changes, it grew the metal in 19 of the 24 that did (RPBE in 4, and rev-vdW-DF2 in 2 if every adsorbate crowds every other), and wrongly in 3 of the 11 that didn't. It was off by 78 K (16%; +58 K) in 18 lowest reported temperatures of growth, against 47 K for guessing, and by 267 K (50%; +255 K) in 8 of decomposition, or 126 K (24%; +37 K) with graphite, against 86 K. Temperatures outside 50 to 650 °C count as those ends, and without graphite 9 of the 15 precursors didn't decompose below 650 °C. Most of the processes that grew the metal burn the ligands of Ru, Rh or Ir, and none confirms the model's growth from a chloride, or of a silicide or an aluminide. The model also missed our pass mark on published processes for Co, Cu, Ni, Pt, W and four nitrides, with no silicide or aluminide among them. They were listed beforehand, but the model was then changed after runs on closely related cycles, and a few weren't calculated. In rev-vdW-DF2 it grew the metal in 13 of 15 that did (7 if every adsorbate crowds every other, and 4 in RPBE), though two of those were only a Cu precursor's own decomposition. The count stayed at 13 until more of nitrogen's steps were added, which made it 14, but that came after these results had been seen, so the gain is no test. It grew the metal in just 2 of 12 more that had been set aside as poorer tests. It grew a conducting nitride in 2 of 10 that did, and only from 450 °C. Of 28 that gave an oxide, another nitride or nothing, it wrongly grew the conductor in 11 (4 with that crowding), and nothing in 14. With O₂ or O₃ as the only co-reactant, all 12 processes of Co, Cu, Ni and W really gave oxides, but it gave the metal in 7. It was off by a mean 122 K (23% of the absolute temperature; +89 K with its sign) in 11 lowest reported temperatures of growth, most of all on the nitrides, against 79 K for guessing their median. In 11 temperatures of decomposition, many only bounds and none on Cu or Ni, it was off by 264 K (51%; +264 K), or 135 K (26%; +84 K) with graphite, against 66 K. Those figures count as 650 °C the 2 that didn't grow below that, and the 7 that didn't decompose (1 with graphite)."], "members": [{"member": "(CH3)2NNH2", "note": "With no Hubbard U, rev-vdW-DF2 forms CoO from its elements with a static energy of -1.58 eV, 32% less in size than r²SCAN+rVV10's -2.33, so it may miss an oxide. The precursor's carbon has no sink in the model's main runs, so any that stays shuts the face, and limits the growth by assumption. A lack of deposition by the precursor alone, or a window's upper end, is therefore no sign that it's stable. In the other limit, if its carbon can also become graphite with no barrier, which may be too easy, the precursor alone first goes on depositing at 50 °C in rev-vdW-DF2. Only bare C atoms and chains become graphite, so any other fragments can jam the face, and delay that by over 100 K. Near or below the simulated amounts of C*, DFT's layers rebuild the face or react, so their saturation is unsure, and a real face may go on reacting.", "rev-vdW-DF2": 0.0, "r²SCAN+rVV10": 0.0, "optB88-vdW": 0.0, "RPBE": 0.0}, {"member": "(CH3)3CNH2", "note": "With no Hubbard U, rev-vdW-DF2 forms CoO from its elements with a static energy of -1.58 eV, 32% less in size than r²SCAN+rVV10's -2.33, so it may miss an oxide. The precursor's carbon has no sink in the model's main runs, so any that stays shuts the face, and limits the growth by assumption. A lack of deposition by the precursor alone, or a window's upper end, is therefore no sign that it's stable. In the other limit, if its carbon can also become graphite with no barrier, which may be too easy, the precursor alone first goes on depositing at 50 °C in rev-vdW-DF2. Only bare C atoms and chains become graphite, so any other fragments can jam the face, and delay that by over 100 K. Near or below the simulated amounts of C*, DFT's layers rebuild the face or react, so their saturation is unsure, and a real face may go on reacting.", "rev-vdW-DF2": 0.0, "r²SCAN+rVV10": 0.0, "optB88-vdW": 0.0, "RPBE": 0.0}, {"member": "CH3CH(CH3)OH", "note": "With no Hubbard U, rev-vdW-DF2 forms CoO from its elements with a static energy of -1.58 eV, 32% less in size than r²SCAN+rVV10's -2.33, so it may miss an oxide. The precursor's carbon has no sink in the model's main runs, so any that stays shuts the face, and limits the growth by assumption. A lack of deposition by the precursor alone, or a window's upper end, is therefore no sign that it's stable. In the other limit, if its carbon can also become graphite with no barrier, which may be too easy, the precursor alone first goes on depositing at 50 °C in rev-vdW-DF2. Only bare C atoms and chains become graphite, so any other fragments can jam the face, and delay that by over 100 K. Near or below the simulated amounts of C*, DFT's layers rebuild the face or react, so their saturation is unsure, and a real face may go on reacting.", "rev-vdW-DF2": 0.0, "r²SCAN+rVV10": 0.0, "optB88-vdW": 0.0, "RPBE": 0.0}, {"member": "CH3CH2I and then H2", "note": "With no Hubbard U, rev-vdW-DF2 forms CoO from its elements with a static energy of -1.58 eV, 32% less in size than r²SCAN+rVV10's -2.33, so it may miss an oxide. The precursor's carbon has no sink in the model's main runs, so any that stays shuts the face, and limits the growth by assumption. A lack of deposition by the precursor alone, or a window's upper end, is therefore no sign that it's stable. In the other limit, if its carbon can also become graphite with no barrier, which may be too easy, the precursor alone first goes on depositing at 50 °C in rev-vdW-DF2. Only bare C atoms and chains become graphite, so any other fragments can jam the face, and delay that by over 100 K.", "rev-vdW-DF2": 0.0, "r²SCAN+rVV10": 0.0, "optB88-vdW": 0.0, "RPBE": 0.0}, {"member": "CH3CH2OH", "note": "With no Hubbard U, rev-vdW-DF2 forms CoO from its elements with a static energy of -1.58 eV, 32% less in size than r²SCAN+rVV10's -2.33, so it may miss an oxide. The precursor's carbon has no sink in the model's main runs, so any that stays shuts the face, and limits the growth by assumption. A lack of deposition by the precursor alone, or a window's upper end, is therefore no sign that it's stable. In the other limit, if its carbon can also become graphite with no barrier, which may be too easy, the precursor alone first goes on depositing at 50 °C in rev-vdW-DF2. Only bare C atoms and chains become graphite, so any other fragments can jam the face, and delay that by over 100 K. Near or below the simulated amounts of C*, DFT's layers rebuild the face or react, so their saturation is unsure, and a real face may go on reacting.", "rev-vdW-DF2": 0.0, "r²SCAN+rVV10": 0.0, "optB88-vdW": 0.0, "RPBE": 0.0}, {"member": "CH3OH", "note": "With no Hubbard U, rev-vdW-DF2 forms CoO from its elements with a static energy of -1.58 eV, 32% less in size than r²SCAN+rVV10's -2.33, so it may miss an oxide. The precursor's carbon has no sink in the model's main runs, so any that stays shuts the face, and limits the growth by assumption. A lack of deposition by the precursor alone, or a window's upper end, is therefore no sign that it's stable. In the other limit, if its carbon can also become graphite with no barrier, which may be too easy, the precursor alone first goes on depositing at 50 °C in rev-vdW-DF2. Only bare C atoms and chains become graphite, so any other fragments can jam the face, and delay that by over 100 K. Near or below the simulated amounts of C*, DFT's layers rebuild the face or react, so their saturation is unsure, and a real face may go on reacting.", "rev-vdW-DF2": 0.0, "r²SCAN+rVV10": 0.0, "optB88-vdW": 0.0, "RPBE": 0.0}, {"member": "H2", "note": "With no Hubbard U, rev-vdW-DF2 forms CoO from its elements with a static energy of -1.58 eV, 32% less in size than r²SCAN+rVV10's -2.33, so it may miss an oxide. The precursor's carbon has no sink in the model's main runs, so any that stays shuts the face, and limits the growth by assumption. A lack of deposition by the precursor alone, or a window's upper end, is therefore no sign that it's stable. In the other limit, if its carbon can also become graphite with no barrier, which may be too easy, the precursor alone first goes on depositing at 50 °C in rev-vdW-DF2. Only bare C atoms and chains become graphite, so any other fragments can jam the face, and delay that by over 100 K.", "rev-vdW-DF2": 0.0, "r²SCAN+rVV10": 0.0, "optB88-vdW": 0.0, "RPBE": 0.0}, {"member": "H2O", "note": "With no Hubbard U, rev-vdW-DF2 forms CoO from its elements with a static energy of -1.58 eV, 32% less in size than r²SCAN+rVV10's -2.33, so it may miss an oxide. The precursor's carbon has no sink in the model's main runs, so any that stays shuts the face, and limits the growth by assumption. A lack of deposition by the precursor alone, or a window's upper end, is therefore no sign that it's stable. In the other limit, if its carbon can also become graphite with no barrier, which may be too easy, the precursor alone first goes on depositing at 50 °C in rev-vdW-DF2. Only bare C atoms and chains become graphite, so any other fragments can jam the face, and delay that by over 100 K.", "rev-vdW-DF2": 0.0, "r²SCAN+rVV10": 0.0, "optB88-vdW": 0.0, "RPBE": 0.0}, {"member": "H2O2", "note": "With no Hubbard U, rev-vdW-DF2 forms CoO from its elements with a static energy of -1.58 eV, 32% less in size than r²SCAN+rVV10's -2.33, so it may miss an oxide. The precursor's carbon has no sink in the model's main runs, so any that stays shuts the face, and limits the growth by assumption. A lack of deposition by the precursor alone, or a window's upper end, is therefore no sign that it's stable. In the other limit, if its carbon can also become graphite with no barrier, which may be too easy, the precursor alone first goes on depositing at 50 °C in rev-vdW-DF2. Only bare C atoms and chains become graphite, so any other fragments can jam the face, and delay that by over 100 K.", "rev-vdW-DF2": 0.0, "r²SCAN+rVV10": 0.0, "optB88-vdW": 0.0, "RPBE": 0.0}, {"member": "HCHO", "note": "With no Hubbard U, rev-vdW-DF2 forms CoO from its elements with a static energy of -1.58 eV, 32% less in size than r²SCAN+rVV10's -2.33, so it may miss an oxide. The precursor's carbon has no sink in the model's main runs, so any that stays shuts the face, and limits the growth by assumption. A lack of deposition by the precursor alone, or a window's upper end, is therefore no sign that it's stable. In the other limit, if its carbon can also become graphite with no barrier, which may be too easy, the precursor alone first goes on depositing at 50 °C in rev-vdW-DF2. Only bare C atoms and chains become graphite, so any other fragments can jam the face, and delay that by over 100 K. Near or below the simulated amounts of C*, DFT's layers rebuild the face or react, so their saturation is unsure, and a real face may go on reacting.", "rev-vdW-DF2": 0.0, "r²SCAN+rVV10": 0.0, "optB88-vdW": 0.0, "RPBE": 0.0}, {"member": "HCOOH", "note": "With no Hubbard U, rev-vdW-DF2 forms CoO from its elements with a static energy of -1.58 eV, 32% less in size than r²SCAN+rVV10's -2.33, so it may miss an oxide. The precursor's carbon has no sink in the model's main runs, so any that stays shuts the face, and limits the growth by assumption. A lack of deposition by the precursor alone, or a window's upper end, is therefore no sign that it's stable. In the other limit, if its carbon can also become graphite with no barrier, which may be too easy, the precursor alone first goes on depositing at 50 °C in rev-vdW-DF2. Only bare C atoms and chains become graphite, so any other fragments can jam the face, and delay that by over 100 K.", "rev-vdW-DF2": 0.0, "r²SCAN+rVV10": 0.0, "optB88-vdW": 0.0, "RPBE": 0.0}, {"member": "HI and then H2", "note": "With no Hubbard U, rev-vdW-DF2 forms CoO from its elements with a static energy of -1.58 eV, 32% less in size than r²SCAN+rVV10's -2.33, so it may miss an oxide. The precursor's carbon has no sink in the model's main runs, so any that stays shuts the face, and limits the growth by assumption. A lack of deposition by the precursor alone, or a window's upper end, is therefore no sign that it's stable. In the other limit, if its carbon can also become graphite with no barrier, which may be too easy, the precursor alone first goes on depositing at 50 °C in rev-vdW-DF2. Only bare C atoms and chains become graphite, so any other fragments can jam the face, and delay that by over 100 K.", "rev-vdW-DF2": 0.0, "r²SCAN+rVV10": 0.0, "optB88-vdW": 0.0, "RPBE": 0.0}, {"member": "N2O", "note": "At 50 °C rev-vdW-DF2 favours solid Co3O4 after N2O, by 0.09 eV an atom. The model keeps such atoms on top, for another dose to remove, so a real film may be less pure, or that solid. With no Hubbard U, rev-vdW-DF2 forms CoO from its elements with a static energy of -1.58 eV, 32% less in size than r²SCAN+rVV10's -2.33, so it may miss an oxide. The precursor's carbon has no sink in the model's main runs, so any that stays shuts the face, and limits the growth by assumption. A lack of deposition by the precursor alone, or a window's upper end, is therefore no sign that it's stable. In the other limit, if its carbon can also become graphite with no barrier, which may be too easy, the precursor alone first goes on depositing at 50 °C in rev-vdW-DF2. Only bare C atoms and chains become graphite, so any other fragments can jam the face, and delay that by over 100 K.", "r²SCAN+rVV10": 0.0, "optB88-vdW": 0.0, "RPBE": 0.0}, {"member": "NH3", "note": "With no Hubbard U, rev-vdW-DF2 forms CoO from its elements with a static energy of -1.58 eV, 32% less in size than r²SCAN+rVV10's -2.33, so it may miss an oxide. The precursor's carbon has no sink in the model's main runs, so any that stays shuts the face, and limits the growth by assumption. A lack of deposition by the precursor alone, or a window's upper end, is therefore no sign that it's stable. In the other limit, if its carbon can also become graphite with no barrier, which may be too easy, the precursor alone first goes on depositing at 50 °C in rev-vdW-DF2. Only bare C atoms and chains become graphite, so any other fragments can jam the face, and delay that by over 100 K.", "rev-vdW-DF2": 0.0, "r²SCAN+rVV10": 0.0, "optB88-vdW": 0.0, "RPBE": 0.0}, {"member": "NH3 and then H2", "note": "With no Hubbard U, rev-vdW-DF2 forms CoO from its elements with a static energy of -1.58 eV, 32% less in size than r²SCAN+rVV10's -2.33, so it may miss an oxide. The precursor's carbon has no sink in the model's main runs, so any that stays shuts the face, and limits the growth by assumption. A lack of deposition by the precursor alone, or a window's upper end, is therefore no sign that it's stable. In the other limit, if its carbon can also become graphite with no barrier, which may be too easy, the precursor alone first goes on depositing at 50 °C in rev-vdW-DF2. Only bare C atoms and chains become graphite, so any other fragments can jam the face, and delay that by over 100 K.", "rev-vdW-DF2": 0.0, "r²SCAN+rVV10": 0.0, "optB88-vdW": 0.0, "RPBE": 0.0}, {"member": "O2", "note": "With shared crowding, 0 K. At 50 °C rev-vdW-DF2 favours solid Co3O4 after O2, by 0.91 eV an atom. The model keeps such atoms on top, for another dose to remove, so a real film may be less pure, or that solid. With O2 or O3 alone, all 12 checked published processes of Co, Cu, Ni and W gave oxides, which can't grow in these cycles, so the growth of metallic Co is probably false. With no Hubbard U, rev-vdW-DF2 forms CoO from its elements with a static energy of -1.58 eV, 32% less in size than r²SCAN+rVV10's -2.33, so it may miss an oxide. The precursor's carbon has no sink in the model's main runs, so any that stays shuts the face, and limits the growth by assumption. A lack of deposition by the precursor alone, or a window's upper end, is therefore no sign that it's stable. In the other limit, if its carbon can also become graphite with no barrier, which may be too easy, the precursor alone first goes on depositing at 50 °C in rev-vdW-DF2. Only bare C atoms and chains become graphite, so any other fragments can jam the face, and delay that by over 100 K. CoO leaves as fast as its vapour pressure in the model allows at 650 °C in RPBE. That rate is an upper bound, and the pressure can be several powers of ten off, so any etching, onset or end of growth there is unsure.", "r²SCAN+rVV10": 0.0, "RPBE": 0.0}, {"member": "O2 and then CH3OH", "note": "With shared crowding, 0 K. At 50 °C rev-vdW-DF2 favours solid C after Co2(CO)8, by 0.32 eV an atom; and Co3O4 after O2, by 0.91 eV an atom; and Co3O4 after CH3OH, by 0.12 eV an atom. The model keeps such atoms on top, for another dose to remove, so a real film may be less pure, or that solid. With no Hubbard U, rev-vdW-DF2 forms CoO from its elements with a static energy of -1.58 eV, 32% less in size than r²SCAN+rVV10's -2.33, so it may miss an oxide. The precursor's carbon has no sink in the model's main runs, so any that stays shuts the face, and limits the growth by assumption. A lack of deposition by the precursor alone, or a window's upper end, is therefore no sign that it's stable. In the other limit, if its carbon can also become graphite with no barrier, which may be too easy, the precursor alone first goes on depositing at 50 °C in rev-vdW-DF2. Only bare C atoms and chains become graphite, so any other fragments can jam the face, and delay that by over 100 K. CoO leaves as fast as its vapour pressure in the model allows at 650 °C in RPBE. That rate is an upper bound, and the pressure can be several powers of ten off, so any etching, onset or end of growth there is unsure. Near or below the simulated amounts of C*, DFT's layers rebuild the face or react, so their saturation is unsure, and a real face may go on reacting.", "r²SCAN+rVV10": 0.0, "RPBE": 0.0}, {"member": "O2 and then H2", "note": "With shared crowding, 0 K. At 50 °C rev-vdW-DF2 favours solid Co3O4 after O2, by 0.91 eV an atom; and Co3O4 after H2, by 0.75 eV an atom. The model keeps such atoms on top, for another dose to remove, so a real film may be less pure, or that solid. With no Hubbard U, rev-vdW-DF2 forms CoO from its elements with a static energy of -1.58 eV, 32% less in size than r²SCAN+rVV10's -2.33, so it may miss an oxide. The precursor's carbon has no sink in the model's main runs, so any that stays shuts the face, and limits the growth by assumption. A lack of deposition by the precursor alone, or a window's upper end, is therefore no sign that it's stable. In the other limit, if its carbon can also become graphite with no barrier, which may be too easy, the precursor alone first goes on depositing at 50 °C in rev-vdW-DF2. Only bare C atoms and chains become graphite, so any other fragments can jam the face, and delay that by over 100 K. CoO leaves as fast as its vapour pressure in the model allows at 650 °C in RPBE. That rate is an upper bound, and the pressure can be several powers of ten off, so any etching, onset or end of growth there is unsure.", "r²SCAN+rVV10": 0.0, "RPBE": 0.0}, {"member": "O2 and then NH3", "note": "With shared crowding, 0 K. At 50 °C rev-vdW-DF2 favours solid Co3O4 after O2, by 0.91 eV an atom; and Co3O4 after NH3, by 0.79 eV an atom. The model keeps such atoms on top, for another dose to remove, so a real film may be less pure, or that solid. With no Hubbard U, rev-vdW-DF2 forms CoO from its elements with a static energy of -1.58 eV, 32% less in size than r²SCAN+rVV10's -2.33, so it may miss an oxide. The precursor's carbon has no sink in the model's main runs, so any that stays shuts the face, and limits the growth by assumption. A lack of deposition by the precursor alone, or a window's upper end, is therefore no sign that it's stable. In the other limit, if its carbon can also become graphite with no barrier, which may be too easy, the precursor alone first goes on depositing at 50 °C in rev-vdW-DF2. Only bare C atoms and chains become graphite, so any other fragments can jam the face, and delay that by over 100 K. CoO leaves as fast as its vapour pressure in the model allows at 650 °C in RPBE. That rate is an upper bound, and the pressure can be several powers of ten off, so any etching, onset or end of growth there is unsure.", "r²SCAN+rVV10": 0.0, "RPBE": 0.0}, {"member": "O3", "note": "With shared crowding, 0 K. At 50 °C rev-vdW-DF2 favours solid Co3O4 after O3, by 0.99 eV an atom. The model keeps such atoms on top, for another dose to remove, so a real film may be less pure, or that solid. With O2 or O3 alone, all 12 checked published processes of Co, Cu, Ni and W gave oxides, which can't grow in these cycles, so the growth of metallic Co is probably false. With no Hubbard U, rev-vdW-DF2 forms CoO from its elements with a static energy of -1.58 eV, 32% less in size than r²SCAN+rVV10's -2.33, so it may miss an oxide. The precursor's carbon has no sink in the model's main runs, so any that stays shuts the face, and limits the growth by assumption. A lack of deposition by the precursor alone, or a window's upper end, is therefore no sign that it's stable. In the other limit, if its carbon can also become graphite with no barrier, which may be too easy, the precursor alone first goes on depositing at 50 °C in rev-vdW-DF2. Only bare C atoms and chains become graphite, so any other fragments can jam the face, and delay that by over 100 K. CoO leaves as fast as its vapour pressure in the model allows at 650 °C in RPBE. That rate is an upper bound, and the pressure can be several powers of ten off, so any etching, onset or end of growth there is unsure.", "r²SCAN+rVV10": 0.0, "RPBE": 0.0}, {"member": "O3 and then H2", "note": "With shared crowding, 0 K. At 50 °C rev-vdW-DF2 favours solid Co3O4 after O3, by 0.99 eV an atom; and Co3O4 after H2, by 0.75 eV an atom. The model keeps such atoms on top, for another dose to remove, so a real film may be less pure, or that solid. With no Hubbard U, rev-vdW-DF2 forms CoO from its elements with a static energy of -1.58 eV, 32% less in size than r²SCAN+rVV10's -2.33, so it may miss an oxide. The precursor's carbon has no sink in the model's main runs, so any that stays shuts the face, and limits the growth by assumption. A lack of deposition by the precursor alone, or a window's upper end, is therefore no sign that it's stable. In the other limit, if its carbon can also become graphite with no barrier, which may be too easy, the precursor alone first goes on depositing at 50 °C in rev-vdW-DF2. Only bare C atoms and chains become graphite, so any other fragments can jam the face, and delay that by over 100 K. CoO leaves as fast as its vapour pressure in the model allows at 650 °C in RPBE. That rate is an upper bound, and the pressure can be several powers of ten off, so any etching, onset or end of growth there is unsure.", "r²SCAN+rVV10": 0.0, "RPBE": 0.0}, {"member": "chd", "note": "With no Hubbard U, rev-vdW-DF2 forms CoO from its elements with a static energy of -1.58 eV, 32% less in size than r²SCAN+rVV10's -2.33, so it may miss an oxide. The precursor's carbon has no sink in the model's main runs, so any that stays shuts the face, and limits the growth by assumption. A lack of deposition by the precursor alone, or a window's upper end, is therefore no sign that it's stable. In the other limit, if its carbon can also become graphite with no barrier, which may be too easy, the precursor alone first goes on depositing at 50 °C in rev-vdW-DF2. Only bare C atoms and chains become graphite, so any other fragments can jam the face, and delay that by over 100 K. Near or below the simulated amounts of C*, DFT's layers rebuild the face or react, so their saturation is unsure, and a real face may go on reacting.", "rev-vdW-DF2": 0.0, "r²SCAN+rVV10": 0.0, "optB88-vdW": 0.0, "RPBE": 0.0}]}]}